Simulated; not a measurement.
{"formula": "V2WTe6", "space_group": "C2/m", "property": "orbital make-up of the electronic states", "method": {"name": "r²SCAN+rVV10, with Löwdin's projections of the states", "program": "our DFT code", "known_error": "In our tests on 61 crystals, our DFT code and VASP agreed within 0.05 eV on a centre and 1 point on a share nine times in ten, but another choice of orbitals often changes a share by 10 to 60% of itself, and typically moves a centre by 0.1 eV, or by 0.3 for an early metal's d and 0.7 for a metal's p."}, "notes": ["Our DFT code projects the states on free atoms' orbitals, made orthogonal by Löwdin's method, and our own script averages over energy, so counts and shares are approximate.", "A shell's centre is the mean energy of the middle 80% of its filled states, over all its element's atoms, and its marks are the means around their 10% and 90% points. Its count includes its share of the bonds, so a formally empty shell has one too.", "Energies are from the Fermi level, and states are counted down to −17 eV. A shell may have gaps between its marks, so its centre is a mean and needn't be a level. Weight in a distant band can pull a mark far out, and the centre too.", "Densities of states are of both spins, and are converged to about 5%, except beside narrow peaks and in dips. Those at the Fermi level are averaged over about 0.1 eV, so beside a steep edge they take in its tail.", "The rest of the states lies in shells that aren't named, such as most elements' outer s, or in no orbital, as between the atoms. Most metals' empty p shells aren't projected on, so their neighbours' counts and shares take in part of that weight.", "These states are calculated without spin–orbit coupling, which would split Te 5p and W 5d.", "The remaining notes are on the crystal's structure and ground state.", "r²SCAN+rVV10 can give a metal moments that are too large, or that the real one lacks, and can choose the wrong order."], "caution": "The crystal's structure or ground state is in some doubt; see the notes after the results.", "values": {"filled_shells": {"V 3d": {"electrons_per_atom": 3.9, "centre_eV": -1.85, "lower_mark_eV": -4.6, "upper_mark_eV": -0.5}, "W 5d": {"electrons_per_atom": 5.2, "centre_eV": -2.77, "lower_mark_eV": -6.6, "upper_mark_eV": -0.6}, "Te 5s": {"electrons_per_atom": 1.8, "centre_eV": -11.45, "lower_mark_eV": -12.6, "upper_mark_eV": -7.5}, "Te 5p": {"electrons_per_atom": 4.2, "centre_eV": -3.12, "lower_mark_eV": -5.3, "upper_mark_eV": -1.0}}, "states_at_the_fermi_level_per_eV_per_atom": 0.16, "mean_states_per_eV_per_atom_in_ranges_from_the_fermi_level": {"−1.5 to 0 eV": 0.66, "−0.3 to 0 eV": 0.34, "0 to 0.3 eV": 0.51, "0 to 1.5 eV": 0.6}, "shares_at_the_fermi_level_percent": {"V 3d": 40, "Te 5p": 37, "W 5d": 20, "Te 5s": 1, "the rest": 3}, "states_at_the_fermi_level_per_eV_per_atom_of_its_element": {"V 3d": 0.28, "W 5d": 0.28, "Te 5s": 0.002, "Te 5p": 0.087}}, "structure": {"cell": {"a": 17.418, "b": 3.586, "c": 8.135, "beta": 112.78}, "sites": [["V", "4i", 0.3459, 0, 0.6939], ["W", "2a", 0, 0, 0], ["Te", "4i", 0.1681, 0, 0.0767], ["Te", "4i", 0.1719, 0, 0.5712], ["Te", "4i", 0.4956, 0, 0.2522]], "relaxed_in": "r²SCAN+rVV10", "starting_structure": "a guess, made by putting other elements into a known structure and scaling its cell"}, "ground_state": {"method": "r²SCAN+rVV10", "program": "our DFT code", "energy_above_hull_meV_per_atom": 131, "magnetic_order": "antiferromagnetic"}, "notes_on_the_results": {"notes": ["Within 1.5 eV of the Fermi level the density of states, per eV and atom and averaged over about 0.1 eV, is highest (0.99) at −0.70 eV. Within 1.5 eV of the Fermi level it is lowest (0.16) at the Fermi level.", "The remaining notes are on the crystal's structure and ground state.", "The ground state's bands, in r²SCAN+rVV10, touch or overlap only slightly, and that functional can close a real gap."]}, "run_times": {"this_property": ["Our DFT code, r²SCAN+rVV10 single point with density of states (9 atoms, 500 k-points, 3,249-point k-mesh for the density of states, spin-polarised): 6.8 min on 16 vCPUs (AMD EPYC)."]}}